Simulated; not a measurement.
{"material": "P-3m1 La₂O₃(0001) on F-43m AlAs(111)A", "family": "junctions of semiconductors and insulators", "design": {"substrate": "AlAs", "film": "La2O3", "fit": 1}, "method": "One abrupt interface between two stoichiometric slabs in vacuum, at 0 K, with the film strained to the substrate. Indices are on the axes of each space group's standard setting. Each crystal was relaxed beforehand in r²SCAN+rVV10 in VASP. The learned potential PET-MAD ranked its faces and endings, and with D3 chose the arrangement, and but for magnetic metals and some other magnets set the film's thinning and inner displacements and each slab's far face, which DFT holds as they are. r²SCAN+rVV10 in our DFT code (PAW, 480 eV, dipole correction) relaxed up to 6 Å on each side of the interface, and the same atoms of each slab alone, for up to three pairs of endings. The values are those of the pair with the highest work of separation less the cost of its two cuts, which is the potential's less what the bare slabs gain in DFT. Band edges are those of the unstrained bulk crystals in HSE06, plus any spin–orbit shift from r²SCAN in VASP, lined up by the atoms' potentials in each slab's middle, and followed to the interface along any field there.", "check_against_measurements": {"summary": "The valence offsets were compared with published measurements on 103 pairs, whatever face was measured, and the conduction offsets on 40, many of them derived from measured gaps. They were 0.91 and 0.93 eV off (root mean square). Half of the valence offsets were within 0.38 eV, but 19 missed by over 1 eV, and the worst by 3.9 eV. Sorted afterwards, those with a face that is said to be made neutral by a partly filled plane, or with a warning of a field, did no better than predicting no change, and those with a gap of over 6 eV were about 1.2 eV off. The work and the dipole are unchecked. About a fifth of the library was added after this comparison: most of its magnets, ordered alloys and semimetals, every crystal of over 24 atoms, and those with Pr, Nd or a noble gas.", "properties": {"valence offset": {"bar": "missed, with a mean error in a change of 0.92 eV, against a bar of 0.35 and 1.76 for predicting no change", "least_change_taken_as_resolved": "0.95 eV"}, "conduction offset": {"bar": "missed, with a mean error in a change of 0.70 eV, against a bar of 0.35 and 1.42 for predicting no change", "least_change_taken_as_resolved": "0.95 eV"}}}, "known_limit": "Our DFT code often warns that a k-mesh, which is shifted off Γ, lacks the crystal's symmetry. For 107 bulk crystals with that warning, the HSE06 gaps were within 0.1 eV of VASP's. Its effect on the slabs is untested.", "warnings": ["Nothing tests how far the two crystals would react in time, or whether this interface could be grown. Other faces, endings or oxygen contents can give very different values."], "caution": "Some of these results are doubtful; see the notes after them.", "substrate": {"formula": "AlAs", "space_group": "F-43m", "lattice_lengths_A": [5.667, 5.667, 5.667], "face": "(111)A", "cells_in_the_ending": 4, "outer_planes_before_relaxing": "Al₃, As₄ at 0.8 Å", "on_the_relaxed_bare_face": "each element's outermost atom lies at a depth of 0.0 Å for Al and 0.0 Å for As", "hse06_gap_eV": 1.98, "r2scan_rvv10_gap_without_spin_orbit_coupling_eV": 1.76, "spin_orbit_coupling_included": true, "bare_ionisation_energy_eV": 5.02, "bare_electron_affinity_eV": 3.04}, "film": {"formula": "La2O3", "space_group": "P-3m1", "lattice_lengths_A": [3.924, 3.924, 6.077], "face": "(0001)", "cells_in_the_ending": 1, "outer_planes_before_relaxing": "O, La at 0.7 Å, O at 2.1 Å", "on_the_relaxed_bare_face": "each element's outermost atom lies at a depth of 0.0 Å for O and 0.7 Å for La", "note": "The lattice lengths are the unstrained crystal's, and the bare levels the strained film's.", "hse06_gap_eV": 5.27, "r2scan_rvv10_gap_without_spin_orbit_coupling_eV": 4.18, "spin_orbit_coupling_included": true, "bare_ionisation_energy_eV": 6.1, "bare_electron_affinity_eV": 0.83}, "fit": "4 cells of La₂O₃(0001) on 4 of AlAs(111)A, with [2-1-10] along [10-1], in 55.6 Å² and 116 atoms; the film is strained by +2.1% and +2.1% in the plane and −2.7% along its normal", "values": {"valence_offset_eV": -3.06, "conduction_offset_eV": 0.24, "work_of_separation_J_per_m2": 1.96, "shortest_distance_across_A": 1.83, "interface_dipole_eV": -1.97, "alignment": "straddling (type I), with the lower conduction edge in AlAs and the higher valence edge in AlAs"}, "standard_errors": {}, "definitions": {"valence_offset_eV": "The film's valence edge less the substrate's.", "conduction_offset_eV": "The film's conduction edge less the substrate's.", "work_of_separation_J_per_m2": "The energy to part the interface into two relaxed slabs, with the film still strained.", "shortest_distance_across_A": "The shortest distance between an atom of the substrate and one of the film.", "interface_dipole_eV": "How far joining raises the film's levels against the substrate's, from where a common vacuum level puts them."}, "search": ["the learned potential PET-MAD, with D3's dispersion, relaxed 32 placings of 2 pairs of endings, and has a work of separation of 2.15 J/m² for this one", "AlAs(111)A is made neutral by a partly filled outer plane, and ends, before relaxing and in 4 cells of its face, in Al₃, As₄ at 0.8 Å", "La₂O₃ ends, before relaxing and in one cell of its face, in O, La at 0.7 Å, O at 2.1 Å"], "other_endings": [], "bonding": "shortest distance across 1.83 Å (O–Al, the film's atom first); contacts within 1.17 times their covalent radii and 0.7 Å of both atoms' shortest: O–Al 5.4 per nm² at 1.83 Å, La–As 7.2 per nm² at 3.06–3.16 Å", "structure": {"cell_A": [[8.015, 0.0, 0.0], [4.007, 6.941, 0.0], [0.0, 0.0, 53.76]], "symbols": "Al As As As As Al Al Al Al As As As As Al Al Al Al As As As As Al Al Al Al As As As As Al Al Al Al As As As As Al Al Al Al As As As As Al Al Al Al As As As As Al Al Al O La O La O O La O La O O La O La O O La O La O O La O La O O La O La O O La O La O O La O La O O La O La O O La O La O O La O La O O La O La O", "substrate_atoms": 56, "positions_from_the_learned_potential_A": [[8.01, 4.64, 7.36], [4.01, 2.32, 8.13], [6.1, 5.73, 8.36], [8.01, 2.43, 8.36], [9.92, 5.73, 8.36], [8.01, 0.01, 8.86], [2.15, 3.39, 9.24], [4.01, 0.18, 9.25], [5.86, 3.38, 9.25], [6.01, 3.47, 11.67], [4.01, 0.01, 11.67], [2.01, 3.47, 11.67], [0.0, 0.0, 11.44], [2.0, 1.16, 12.42], [4.01, 4.63, 12.42], [6.01, 1.16, 12.42], [8.01, 4.63, 12.42], [8.01, 4.63, 14.87], [6.01, 1.16, 14.87], [4.01, 4.63, 14.87], [2.0, 1.16, 14.87], [4.01, 2.31, 15.69], [6.01, 5.78, 15.69], [8.01, 2.31, 15.69], [10.02, 5.78, 15.69], [10.02, 5.78, 18.15], [8.01, 2.31, 18.15], [6.01, 5.78, 18.15], [4.01, 2.31, 18.15], [6.01, 3.47, 18.96], [4.01, 0.0, 18.96], [2.0, 3.47, 18.96], [8.01, 0.0, 18.96], [0.0, 0.0, 21.42], [2.0, 3.47, 21.42], [4.01, 0.0, 21.42], [6.01, 3.47, 21.42], [8.01, 4.63, 22.24], [6.01, 1.16, 22.24], [4.01, 4.63, 22.24], [2.0, 1.16, 22.24], [2.0, 1.15, 24.67], [4.01, 4.63, 24.67], [6.02, 1.15, 24.67], [8.02, 4.63, 24.7], [10.03, 5.78, 25.53], [8.02, 2.3, 25.53], [6.0, 5.79, 25.54], [4.01, 2.31, 25.42], [4.02, 2.31, 27.84], [5.83, 5.89, 27.95], [8.03, 2.1, 27.95], [10.21, 5.88, 27.95], [9.93, 3.52, 28.45], [8.02, 6.82, 28.45], [6.12, 3.52, 28.45], [8.03, 2.32, 46.4], [6.03, 3.48, 45.82], [6.03, 1.15, 44.33], [8.03, 2.31, 42.89], [6.03, 3.47, 42.25], [8.03, 2.31, 40.49], [6.03, 3.47, 39.86], [6.03, 1.16, 38.42], [8.03, 2.31, 36.97], [6.03, 3.47, 36.35], [8.03, 2.29, 34.48], [5.98, 3.44, 33.96], [5.76, 1.32, 32.44], [8.03, 2.31, 31.04], [6.08, 3.49, 30.26], [4.02, 2.32, 46.4], [2.02, 3.48, 45.82], [2.02, 1.15, 44.33], [4.02, 2.31, 42.89], [2.02, 3.47, 42.25], [4.02, 2.31, 40.49], [2.02, 3.47, 39.86], [2.02, 1.16, 38.42], [4.02, 2.31, 36.97], [2.02, 3.47, 36.35], [4.02, 2.31, 34.67], [2.07, 3.44, 33.96], [2.29, 1.32, 32.44], [4.02, 2.31, 31.04], [9.99, 3.49, 30.26], [6.03, 5.79, 46.4], [0.01, 0.01, 45.82], [4.03, 4.62, 44.33], [6.03, 5.79, 42.89], [4.03, 6.94, 42.25], [6.03, 5.78, 40.49], [4.02, 6.94, 39.86], [4.02, 4.63, 38.42], [6.03, 5.78, 36.97], [4.02, 6.94, 36.35], [6.01, 5.8, 34.48], [4.02, 6.94, 33.92], [4.04, 4.3, 32.44], [6.02, 5.78, 31.04], [4.02, 6.93, 31.3], [10.03, 5.79, 46.4], [4.02, 0.01, 45.82], [8.04, 4.62, 44.33], [10.03, 5.79, 42.89], [8.03, 6.94, 42.25], [10.04, 5.78, 40.49], [8.03, 6.94, 39.86], [8.03, 4.63, 38.42], [10.04, 5.78, 36.97], [8.03, 6.94, 36.35], [10.06, 5.79, 34.48], [4.02, 0.05, 33.96], [8.04, 4.63, 32.3], [10.02, 5.77, 31.04], [8.03, 6.88, 30.26]], "relaxed_positions_A": [[8.01, 4.64, 7.36], [4.01, 2.32, 8.13], [6.1, 5.73, 8.36], [8.01, 2.43, 8.36], [9.92, 5.73, 8.36], [8.01, 0.01, 8.86], [2.15, 3.39, 9.24], [4.01, 0.18, 9.25], [5.86, 3.38, 9.25], [6.01, 3.47, 11.67], [4.01, 0.01, 11.67], [2.01, 3.47, 11.67], [0.0, 0.0, 11.44], [2.0, 1.16, 12.42], [4.01, 4.63, 12.42], [6.01, 1.16, 12.42], [8.01, 4.63, 12.42], [8.01, 4.63, 14.87], [6.01, 1.16, 14.87], [4.01, 4.63, 14.87], [2.0, 1.16, 14.87], [4.01, 2.31, 15.69], [6.01, 5.78, 15.69], [8.01, 2.31, 15.69], [10.02, 5.78, 15.69], [10.02, 5.78, 18.15], [8.01, 2.31, 18.15], [6.01, 5.78, 18.15], [4.01, 2.31, 18.15], [6.01, 3.47, 18.96], [4.01, 0.0, 18.96], [2.0, 3.47, 18.96], [8.01, 0.0, 18.96], [0.0, 0.0, 21.42], [2.0, 3.47, 21.42], [4.01, 0.0, 21.42], [6.01, 3.47, 21.42], [8.01, 4.63, 22.24], [6.01, 1.16, 22.24], [4.01, 4.63, 22.24], [2.0, 1.16, 22.24], [2.0, 1.15, 24.68], [4.01, 4.64, 24.68], [6.03, 1.15, 24.68], [8.02, 4.63, 24.72], [10.04, 5.79, 25.55], [8.02, 2.31, 25.54], [6.01, 5.79, 25.54], [4.01, 2.32, 25.42], [4.01, 2.31, 27.87], [5.84, 5.89, 27.98], [8.02, 2.1, 27.98], [10.23, 5.9, 27.99], [9.93, 3.54, 28.47], [8.03, 6.82, 28.47], [6.12, 3.53, 28.47], [8.03, 2.32, 46.41], [6.02, 3.48, 45.83], [6.03, 1.15, 44.34], [8.03, 2.32, 42.9], [6.03, 3.47, 42.26], [8.03, 2.31, 40.5], [6.03, 3.47, 39.87], [6.03, 1.16, 38.43], [8.03, 2.31, 36.98], [6.03, 3.47, 36.36], [8.03, 2.29, 34.51], [5.98, 3.44, 33.95], [5.77, 1.31, 32.48], [8.03, 2.32, 31.03], [6.06, 3.49, 30.3], [4.02, 2.32, 46.41], [2.02, 3.48, 45.83], [2.02, 1.15, 44.34], [4.02, 2.32, 42.9], [2.02, 3.47, 42.26], [4.02, 2.31, 40.5], [2.02, 3.47, 39.87], [2.02, 1.16, 38.43], [4.02, 2.31, 36.98], [2.02, 3.47, 36.36], [4.02, 2.31, 34.68], [2.06, 3.44, 33.95], [2.28, 1.31, 32.49], [4.02, 2.31, 31.03], [10.0, 3.49, 30.3], [6.03, 5.79, 46.41], [0.01, 0.01, 45.83], [4.03, 4.62, 44.34], [6.02, 5.79, 42.9], [4.03, 6.94, 42.26], [6.03, 5.78, 40.5], [4.02, 6.94, 39.87], [4.02, 4.63, 38.43], [6.03, 5.78, 36.98], [4.02, 6.94, 36.36], [6.0, 5.8, 34.51], [4.02, 6.94, 33.9], [4.03, 4.32, 32.48], [6.02, 5.78, 31.03], [4.02, 6.94, 31.31], [10.03, 5.79, 46.41], [4.02, 0.01, 45.83], [8.03, 4.62, 44.34], [10.03, 5.79, 42.9], [8.03, 6.94, 42.26], [10.03, 5.78, 40.5], [8.03, 6.94, 39.87], [8.03, 4.63, 38.43], [10.03, 5.78, 36.98], [8.03, 6.94, 36.36], [10.06, 5.8, 34.51], [4.02, 0.05, 33.95], [8.03, 4.63, 32.35], [10.03, 5.78, 31.03], [8.03, 6.9, 30.3]], "largest_force_eV_per_A": 0.034}, "notes_on_the_results": {"warnings": ["AlAs's bare levels, and so the dipole, are those of its partly filled plane, and may be far from a real surface's. So may the line-up, where the crystals hardly bond."]}, "run_times": ["structure search with the learned potential PET-MAD and D3 (116 atoms): 292 s on 16 vCPUs (AMD EPYC).", "r²SCAN+rVV10 potentials and edges of a bulk crystal in our DFT code, 2 runs (2 to 5 atoms): 4 to 6 s each on 16 vCPUs (AMD EPYC).", "HSE06 band edges of a bulk crystal in our DFT code, 2 runs (2 to 5 atoms): 6 to 7 s each on 16 vCPUs (AMD EPYC).", "r²SCAN+rVV10 relaxation of a slab in our DFT code, 3 runs (56 to 116 atoms): 42 to 243 s each on 16 vCPUs (AMD EPYC).", "r²SCAN+rVV10 single point of a slab in our DFT code, 3 runs (56 to 116 atoms): 48 to 178 s each on 16 vCPUs (AMD EPYC, Intel Xeon)."]}